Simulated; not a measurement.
{"film": "amorphous In–Zn oxide (In:Zn = 1:3)", "defect": "one Cl in place of an O", "series": "Cl atoms in place of O in amorphous In–Zn oxide (In:Zn = 1:3), from site to site", "method": "Plane-wave PAW DFT in our DFT code, at the one k-point (¼, ¼, ¼) and at the film's own fixed lattice. r²SCAN found the structures, with the middle of a smooth cutoff at 330 eV in the searches and then at 540 eV. HSE06, DD-PBE0 and HISS are single points at those structures, at 510 eV. DD-PBE0 has 1/ε∞ = 0.252 of exact exchange, by the film's calculated ε∞, and HISS is a double range-separated hybrid. An even number of electrons was relaxed without spin, and then tested for a lower magnetic state in r²SCAN, but not in the hybrids. \"HSE06, relaxed\" is no single point, but has each structure converged again in HSE06. At each charge DFT relaxed starting structures about the site. Where a first round of those gave a form of the wanted sort, with an even number of electrons, a learned potential proposed more. The lowest form of that sort was taken, which needn't be the lowest in the cell. Where hops were searched, it then settled, step by step, into any lower minimum that it reaches with its charge kept, either over less than 0.2 eV or, if that minimum is no hop away, by a way no higher than its lowest hop. The film wasn't annealed about it. At +1 it's the ion Cl⁻ at the chosen O's site, or within 2.5 Å of it. At −1, r²SCAN searched for a form that traps two further electrons on metals, of which one lies within 4.2 Å of that site or of the ion. Where there is none, or the level (+1/−1) lies over the conduction edge, it's a shallow donor as far as this search shows, and any such trap is at most metastable. Its starts had the ion at or beside its site, so that form and level are for an ion that has had no time to diffuse away. Parting into a neutral vacancy and a distant ion is often lower, and is estimated apart, where both were calculated. That adds the vacancy's formation energy to that of the added ion that is its cell's lowest in r²SCAN, with no interaction or barrier. Charge 0 wasn't searched, since all three traps of one electron that we tested gave it to the band in a larger cell. A hop moves the defect by over 1.5 Å, or changes which anions are bonded to each other. It keeps its charge all the way, and in r²SCAN has a barrier back of at least 0.15 eV. Ways on which the charge leaves for a band weren't aimed at, and don't count. A move of under 2.5 Å counts only if the ion both loses a metal and gains one. Changing places with an O was hardly searched. A hop may only cross the void that it's in, and leaving that can take several times as much, so the lowest doesn't show how mobile it is. Its hops were aimed at places between the film's atoms. Most leave its own site vacant, though an O may move in. Those by way of a second vacancy, which may be far lower, weren't searched. A hop's barrier is r²SCAN's highest saddle over the start, with no zero-point energy or correction for images. Where it has several, those within 0.1 eV of that one were tested too, and some lower ones, as where its prefactor is large. Its rate adds the waiting time over any of them that lengthens the wait by a quarter or more in some method. An untested one may still be the slowest. A rate is along that one way, and counts no time in any minimum but the start. A hop's end may fall further. A single hop may be undone, so these aren't the activation energies of diffusion. Climbing-image nudged elastic bands (NEBs) ran towards the likeliest neighbouring minima. A saddle was sought at each hump, and any that converged was relaxed down both sides, until saddles, or NEBs with no hump, joined the two ends, or a few rounds had run. The lowest hops found are given, with each sort of end in turn. Rates are from harmonic transition-state theory with quantum modes and no thermal expansion, times Skodje and Truhlar's tunnelling factor for a parabolic barrier. A prefactor is one saddle's rate divided by exp(−barrier/kT), so it includes the zero-point energy, which the barrier leaves out. Every method's rate has r²SCAN's prefactor, in which any other mode within 15 cm⁻¹ of zero counts as 15. The modes are the whole cell's, at the lower cutoff. Structures and charges are r²SCAN's. A way that was still unjoined after a few rounds of NEBs was dropped, unless those put it under every joined hop, in which case more were run. In, Ga and Zn count as bonded to O, F or N within 2.65, 2.35 and 2.5 Å, and to Cl within 0.35 more. Two anions are bonded within 2.1 Å, or 2.3 with Cl. A metal's count of O leaves out an added O₂. Its bond to O is broken or made if it passes that length by 0.15 Å on both sides.", "film's_making": "The film is modelled by 7 cubic, periodic and stoichiometric cells of 153 atoms, with no surface and no hydrogen of their own. A learned potential cooled each from a melt, at 30 K/ps from 1,900 to 700 K, at no pressure. Most compositions were cooled more slowly, but those like this one then tend to crystallise. 3 more of this film's cells were dropped for beginning to crystallise. r²SCAN relaxed the cells to zero pressure, though a cube keeps a shear stress of about 1 GPa, and aged them: it put a vacancy (neutral, and +2) or a proton at each O, or a hydride beside each metal atom, relaxed, undid that and relaxed again, and kept any form that was over 0.04 eV lower with no O–O or metal–metal bond. A wider search can still find lower ones. A sputtered or ALD film isn't made so, and its structure may differ.", "known_errors": "At 14 sites of seven such defects in two compositions, r²SCAN's search was repeated with about twice the starts and paths. Two, of F and Cl in an O's place, found lower starts and hadn't ended. Of the others' 14 lowest barriers, eight stayed within 0.05 eV, and six fell, by 3 to 23%, so a lower hop is often missed. Converged again in cells four times as large, in r²SCAN at the lower cutoff, 13 barriers moved by 0.06 eV (root mean square; 4% of their mean), and one of them by about 20%. Another, which moves 26 atoms, didn't converge there. At the same structures, 94 r²SCAN barriers, none of them O₂'s, differed in VASP by 0.05 eV (root mean square; 4% of their mean), and the oxide ion's by 9%. Against the RPA at the same structures, 131 barriers of F, Cl, N₂ and the oxide ion differed by 8% in r²SCAN, 4% in HSE06, 5% in DD-PBE0 and 14% in HISS (root mean squares, over their mean of 1.3 eV). These defects' prefactors weren't tested, and nor was the harmonic approximation.", "lab_check": "We know of no measured barrier or rate that is surely this defect's, so these values are unchecked.", "cell": {"atoms": "In18 Zn54 O81", "side_Å": 12.4, "film's_density_g/cm³": 6.03}, "site": "cell 5, site 138 (In3Zn), an O that was chosen at random, apart from its cell's others", "charges": [{"charge": "+1", "start": {"it_is": "a chloride ion", "its_anions": [{"atom": "Cl", "its_metals_(and_how_many_O_each_has)": "In at 2.42 Å (4 O), Zn at 2.62 Å (3 O)", "Bader_charge_e": -0.63}]}, "search": "36 relaxations at neighbouring places, 32 NEBs and 28 saddles, some of which may be the same", "hops": [{"hop": "Cl moves to another place", "its_move_Å": 2.72, "its_metals": {"kept": "none", "lost": "InZn", "gained": "In2Zn"}, "from_its_site_at_the_start_and_the_end_Å": [0.8, 3.5], "an_O_ends_within_1_Å_of_where_it_was": false, "saddles_on_the_way": 1, "film's_change": {"furthest_move": "Cl by 2.72 Å", "move_over_0.5_Å": "1 Cl, 5 O and 3 Zn", "bonds_broken": "4 Zn–O", "bonds_made": "4 Zn–O"}, "saddle": {"its_unstable_mode_moves_most": "Cl", "its_anions": [{"atom": "Cl", "its_metals_(and_how_many_O_each_has)": "In at 2.60 Å (4 O), In at 2.86 Å (5 O), In at 2.87 Å (5 O)", "Bader_charge_e": -0.68}], "atoms_within_3.5_Å_of_the_moving_Cl_xyz": "Cl 0.00 0.00 0.00; In -0.11 2.59 -0.02; O -0.84 -2.59 0.51; O 1.46 2.08 1.30; In -1.48 -2.00 -1.41; O -2.06 1.94 -0.43; In 2.76 0.66 0.47; O -1.11 -0.32 -2.74; In -2.95 0.32 0.72; O 2.71 -1.40 0.21; In 1.23 -2.95 0.24; Zn -2.13 1.33 -2.32", "imaginary_wavenumber_cm⁻¹": 71}, "end": {"it_is": "a chloride ion", "its_anions": [{"atom": "Cl", "its_metals_(and_how_many_O_each_has)": "Zn at 2.43 Å (3 O), In at 2.65 Å (5 O), In at 2.70 Å (4 O)", "Bader_charge_e": -0.67}]}, "end_over_the_start_eV": {"r²SCAN": 0.01, "HSE06": 0.09, "DD-PBE0": 0.09, "HISS": 0.2, "HSE06, relaxed": 0.09}, "barrier_eV": {"r²SCAN": 0.47, "HSE06": 0.58, "DD-PBE0": 0.58, "HISS": 0.69, "HSE06, relaxed": 0.59}, "barrier's_range_across_methods": {"eV": 0.22, "percent_of_their_mean": 38}, "zero-point_change_eV": -0.03, "rates": {"100 °C": {"prefactor_THz": 25.0, "log10_of_the_rate_per_second": {"r²SCAN": 7.0, "HSE06": 5.5, "DD-PBE0": 5.5, "HISS": 4.0, "HSE06, relaxed": 5.5}, "range_in_decades": 3.0}, "250 °C": {"prefactor_THz": 23.0, "log10_of_the_rate_per_second": {"r²SCAN": 8.8, "HSE06": 7.8, "DD-PBE0": 7.7, "HISS": 6.7, "HSE06, relaxed": 7.7}, "range_in_decades": 2.1}, "400 °C": {"prefactor_THz": 22.0, "log10_of_the_rate_per_second": {"r²SCAN": 9.8, "HSE06": 9.0, "DD-PBE0": 9.0, "HISS": 8.1, "HSE06, relaxed": 9.0}, "range_in_decades": 1.7}}}], "barriers_of_the_other_hops_that_were_found,_in_r²SCAN_at_the_lower_cutoff_eV": [1.52, 1.71, 2.31], "notes": ["While its hops were searched, it settled 0.28 eV under the first search's lowest form, in r²SCAN, and they start from there.", "r²SCAN's search also met a minimum 0.75 eV under the start, with the defect 7.4 Å away and 14 of the atoms moved by over 0.5 Å. That may be a gain of the film's own."]}], "note_on_the_runs": "A run of rough relaxations has up to four, with the time of all and the steps of the longest.", "run_times": ["rough r²SCAN relaxations of a search, in our DFT code, 10 runs (153 atoms): 346 to 1,179 s each on 4 vCPUs (AMD EPYC, Intel Xeon).", "rough r²SCAN bands, with their saddles and descents, in our DFT code, 32 runs (153 atoms): 117 to 5,423 s each on 4 vCPUs (AMD EPYC, Intel Xeon).", "r²SCAN saddle search and single point, in our DFT code (153 atoms): 154 s on 8 vCPUs (AMD EPYC).", "single points in HSE06, DD-PBE0, HISS, with the search for lower states, in our DFT code, 2 runs (153 atoms): 40 to 47 s each on one H100.", "HSE06 saddle search and single point, in our DFT code (153 atoms): 27 s on one H100.", "r²SCAN relaxation and single point, in our DFT code (153 atoms): 124 s on 8 vCPUs (AMD EPYC).", "HSE06 relaxation and single point, in our DFT code (153 atoms): 31 s on one H100.", "the whole cell's rough r²SCAN force constants, by finite differences, in our DFT code, 2 runs (153 atoms): 169 to 193 s each on one H100."]}